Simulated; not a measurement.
{"formula": "Lu3Y13O24", "space_group": "C2", "property": "dielectric response", "method": {"name": "r²SCAN perturbation theory, at 0 K", "program": "dft", "known_error": "In our tests against measurements, in r²SCAN, electronic permittivities of main-group and closed-shell compounds were typically 4% too high (65 crystals), and static ones under 20 were 4% off (85, mostly measured at room temperature)."}, "notes": ["The indices and the reflectance, at normal incidence, hold well below the gap and above the vibrations, and the polarisability is by Clausius and Mossotti's relation. A single permittivity is a mean over directions, and the single index and the reflectance follow from the mean electronic permittivity. The principal indices are listed lowest first, and the birefringence is their spread.", "Tensors have x along a and y in the plane of a and b, and a Born tensor is that of the atom at its site's listed position, with a row for each direction of the field. An element's sites are numbered in the structure's order.", "The listed frequencies are harmonic, at Γ and transverse, with each degenerate set given once. Stability away from Γ wasn't calculated.", "The static permittivity is for a cell that keeps its shape, so it leaves out any part from a piezoelectric strain.", "The remaining notes are on the crystal's structure and ground state.", "The gap in r²SCAN is typically 20 to 30% too narrow, by our tests."], "structure": {"cell": {"a": 14.93, "b": 10.558, "c": 10.562, "beta": 134.95}, "sites": [["Lu", "2a", 0, 0, 0], ["Lu", "4c", 0.2496, 0.0335, 0.5321], ["Y", "2a", 0, 0.502, 0], ["Y", "2b", 0, 0.0647, 0.5], ["Y", "2b", 0, 0.5656, 0.5], ["Y", "4c", 0.0315, 0.2825, 0.7822], ["Y", "4c", 0.033, 0.7838, 0.2826], ["Y", "4c", 0.2493, 0.0328, 0.0323], ["Y", "4c", 0.2483, 0.2821, 0.2506], ["Y", "4c", 0.2503, 0.784, 0.2519], ["O", "4c", 0.1067, 0.1515, 0.0104], ["O", "4c", 0.1088, 0.4128, 0.7073], ["O", "4c", 0.1105, 0.6533, 0.2095], ["O", "4c", 0.1107, 0.9132, 0.5118], ["O", "4c", 0.1187, 0.8817, 0.9805], ["O", "4c", 0.1209, 0.6857, 0.7612], ["O", "4c", 0.1217, 0.1824, 0.4787], ["O", "4c", 0.1215, 0.3848, 0.2653], ["O", "4c", 0.1516, 0.1425, 0.7814], ["O", "4c", 0.151, 0.9285, 0.2814], ["O", "4c", 0.1516, 0.4231, 0.0222], ["O", "4c", 0.1528, 0.6403, 0.5207]], "relaxed_in": "r²SCAN", "starting_structure": "a guess, made by putting other elements into another crystal's structure, and relaxing or resizing it with learned potentials"}, "values": {"static_permittivity": 12.8, "electronic_permittivity": 3.77, "ionic_permittivity": 9.01, "refractive_index": 1.94, "principal_refractive_indices": [1.941, 1.942, 1.943], "birefringence": 0.002, "reflectance_below_the_gap": 0.103, "electronic_polarisability_Å3_per_formula_unit": 67.5, "static_permittivity_tensor": [[12.8, 0, 0.1], [0, 12.8, 0], [0.1, 0, 12.8]], "electronic_permittivity_tensor": [[3.77, 0, 0], [0, 3.77, 0], [0, 0, 3.77]], "born_charges_e": [{"site": "Lu1", "mean": 3.52, "tensor": [[3.96, 0, 0.14], [0, 3.34, 0], [0.19, 0, 3.25]]}, {"site": "Lu2", "mean": 3.51, "tensor": [[3.38, 0.25, 0.05], [0.28, 3.75, 0.27], [0.05, 0.23, 3.4]]}, {"site": "Y1", "mean": 3.63, "tensor": [[3.32, 0, 0.19], [0, 3.47, 0], [0.15, 0, 4.11]]}, {"site": "Y2", "mean": 3.63, "tensor": [[4.12, 0, 0.14], [0, 3.45, 0], [0.18, 0, 3.33]]}, {"site": "Y3", "mean": 3.63, "tensor": [[3.37, 0, 0.19], [0, 3.48, 0], [0.14, 0, 4.05]]}, {"site": "Y4", "mean": 3.64, "tensor": [[3.67, -0.26, -0.16], [-0.23, 3.58, 0.24], [-0.16, 0.26, 3.66]]}, {"site": "Y5", "mean": 3.63, "tensor": [[3.66, 0.26, -0.19], [0.24, 3.56, -0.25], [-0.19, -0.27, 3.68]]}, {"site": "Y6", "mean": 3.63, "tensor": [[3.55, -0.23, 0.02], [-0.26, 3.84, -0.28], [0.02, -0.25, 3.51]]}, {"site": "Y7", "mean": 3.77, "tensor": [[3.32, -0.6, -0.03], [-0.61, 3.8, 0.04], [0, 0, 4.2]]}, {"site": "Y8", "mean": 3.78, "tensor": [[4.2, -0.01, 0.02], [0.04, 3.81, -0.64], [-0.01, -0.63, 3.33]]}, {"site": "O1", "mean": -2.42, "tensor": [[-2.36, -0.37, 0.04], [-0.24, -2.67, 0.01], [0.01, -0.03, -2.24]]}, {"site": "O2", "mean": -2.45, "tensor": [[-2.29, 0.02, 0.01], [-0.01, -2.68, 0.24], [0.04, 0.34, -2.36]]}, {"site": "O3", "mean": -2.44, "tensor": [[-2.27, -0.04, 0.01], [0.01, -2.68, -0.24], [0.04, -0.33, -2.37]]}, {"site": "O4", "mean": -2.44, "tensor": [[-2.37, 0.33, 0.04], [0.24, -2.68, -0.01], [0.01, 0.04, -2.27]]}, {"site": "O5", "mean": -2.44, "tensor": [[-2.29, -0.07, -0.14], [-0.1, -2.34, -0.16], [-0.24, -0.16, -2.69]]}, {"site": "O6", "mean": -2.44, "tensor": [[-2.71, 0.17, -0.24], [0.17, -2.34, 0.14], [-0.14, 0.09, -2.27]]}, {"site": "O7", "mean": -2.43, "tensor": [[-2.27, 0.11, -0.16], [0.18, -2.36, 0.18], [-0.26, 0.18, -2.65]]}, {"site": "O8", "mean": -2.43, "tensor": [[-2.64, -0.18, -0.26], [-0.19, -2.37, -0.19], [-0.16, -0.13, -2.27]]}, {"site": "O9", "mean": -2.44, "tensor": [[-2.32, -0.1, 0.15], [-0.14, -2.29, 0.22], [0.19, 0.13, -2.71]]}, {"site": "O10", "mean": -2.4, "tensor": [[-2.23, 0.07, 0.13], [0.13, -2.23, -0.24], [0.2, -0.13, -2.72]]}, {"site": "O11", "mean": -2.44, "tensor": [[-2.71, -0.13, 0.19], [-0.22, -2.3, 0.14], [0.15, 0.11, -2.32]]}, {"site": "O12", "mean": -2.42, "tensor": [[-2.71, 0.15, 0.2], [0.25, -2.28, -0.14], [0.14, -0.08, -2.27]]}], "infrared_active_frequencies_cm-1": [104, 104, 108, 111, 112, 114, 118, 118, 121, 124, 125, 130, 142, 145, 148, 149, 152, 154, 158, 161, 163, 170, 170, 176, 179, 182, 185, 186, 192, 192, 212, 214, 221, 223, 228, 230, 232, 235, 236, 239, 240, 240, 282, 284, 284, 291, 294, 294, 309, 310, 313, 314, 316, 317, 318, 319, 322, 324, 324, 325, 329, 330, 330, 347, 349, 349, 349, 350, 351, 355, 357, 360, 363, 364, 367, 376, 379, 380, 382, 383, 392, 397, 398, 398, 399, 411, 411, 414, 426, 436, 436, 437, 442, 455, 456, 460, 467, 469, 469, 484, 485, 488, 514, 530, 530, 534, 558, 560, 561, 566, 573, 574, 588, 590, 594, 596, 597], "permittivity_that_each_adds": [0.0, 0.02, 0.01, 0.0, 0.0, 0.0, 0.0, 0.01, 0.0, 0.0, 0.0, 0.0, 0.01, 0.0, 0.0, 0.01, 0.01, 0.0, 0.01, 0.01, 0.01, 0.01, 0.01, 0.01, 0.01, 0.0, 0.0, 0.01, 0.0, 0.0, 0.0, 0.01, 0.0, 0.02, 0.01, 0.0, 0.09, 0.0, 0.02, 0.01, 0.0, 0.07, 0.43, 0.15, 1.13, 0.4, 0.88, 0.98, 0.0, 0.05, 0.04, 0.05, 0.01, 0.15, 0.08, 0.16, 0.03, 0.2, 0.22, 0.01, 0.3, 0.38, 0.18, 0.02, 0.01, 0.01, 0.01, 0.0, 0.0, 0.0, 0.03, 0.06, 0.7, 0.83, 0.86, 0.01, 0.0, 0.01, 0.0, 0.0, 0.0, 0.0, 0.0, 0.0, 0.0, 0.02, 0.02, 0.01, 0.0, 0.0, 0.0, 0.0, 0.0, 0.01, 0.02, 0.01, 0.0, 0.0, 0.0, 0.0, 0.0, 0.0, 0.0, 0.0, 0.0, 0.0, 0.04, 0.03, 0.04, 0.0, 0.0, 0.0, 0.0, 0.0, 0.0, 0.0, 0.0], "other_optical_frequencies_cm-1": [], "highest_polar_longitudinal_frequency_cm-1": 622}, "ground_state": {"method": "r²SCAN", "program": "dft", "energy_above_hull_meV_per_atom": 2, "magnetic_order": "none"}, "notes_on_the_results": {"notes": ["Of the 9.01 that the ions add to the mean permittivity, 1.13 comes from the vibration at 284 cm⁻¹ (kinetic energy 71% O and 26% Y), 0.98 from that at 294 cm⁻¹ (63% O and 37% Y) and 0.88 from that at 294 cm⁻¹ (53% O and 46% Y). The lowest vibration that adds 0.1 or more is at 282 cm⁻¹ (58% Y and 35% O), and adds 0.43. The polar vibrations' mean frequency, weighted by what each adds and taken over inverse squares, is 311 cm⁻¹. That leaves out those under 163 cm⁻¹, which together add only 0.09.", "The lowest optical vibration's kinetic energy is 56% Y and 38% Lu, and the highest one's 96% O."]}, "run_times": {"this_property": ["r²SCAN DFPT Γ-point phonons, permittivity and Born charges with their ground state (40 atoms, 24 k-points, further k-points of its own for the field's response): 3.1 min on 16 vCPUs (AMD EPYC)."]}}